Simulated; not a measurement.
{"subject": "Segregation of Ta to the Σ9 (114)[1-10] symmetric tilt boundary of Ir (fcc)", "series": ["Guests at the Σ9 (114)[1-10] symmetric tilt boundary of Ir (fcc), in which the guest changes", "Ta at the grain boundaries of Ir (fcc), in which the boundary changes", "Ta at the Σ9 (114)[1-10] symmetric tilt boundary of fcc metals, in which the host changes"], "method": "Plane-wave PAW r²SCAN, at a cutoff of 570 eV, with no spin–orbit coupling, zero-point energy or entropy. The periodic cell has 200 sites and one guest for every 1.25 nm² of the boundary, 10.9 Å from its images. Its size is fixed, and its second boundary, whose atoms are held, is 11.6 Å away. The learned potential PET-MAD proposed forms at the boundary from 31 starts. r²SCAN relaxed 7 of those forms, mostly the likeliest to be lowest. The perfect crystal, in a cell of 108 sites, was searched likewise. The starts had the guest both on sites and in holes, and an atom that it replaces goes to the perfect crystal. A guest beside a vacancy wasn't tried, and a large one may lie lower there. Relaxations ran to 0.015 eV/Å, looser than the program's default, on 4 k-points with a Gaussian smearing of 0.25 eV. Each energy is a single point on 21 k-points, at a smearing of 0.15 eV, with a search for lower electronic states, extrapolated to no smearing. In those the program solves a few k-points and interpolates to the rest, which isn't its default, and the search's trials take a coarser mesh. The other cells' meshes are about as dense. The other methods are such single points on r²SCAN's lowest structures, scaled to their own volume of Ir: PBEsol (330 eV, lengths × 0.9959) and RPBE (330 eV, lengths × 1.011). Neighbours are an element's atoms up to 1.25 times as far as its nearest. A segregation energy is a form's energy less that of the guest's lowest form in the perfect crystal, so a negative one means that the boundary binds it. Whether the guest would dissolve or precipitate isn't tested.", "known_errors": "In our tests on 14 cases in metals, twice the area moved the lowest segregation energy by 0.04 eV on average (6% of the mean size, and at most 0.20 eV), and the change in the work of separation by 0.05 eV on average (5% of the mean size, and at most 0.39 eV). Harder searches on other potentials found a form over 0.05 eV lower, in the bulk or at the boundary, in none of 40 random cases, and on the faces in 1 of 40.", "lab_check": "This sort missed its lab check, of segregation energies in metals. Differences between guests' enthalpies in one metal were off by 0.43 eV, or 139% of their measured size. The median of three of our higher-energy boundaries stood for a polycrystal. Ours is the lowest site's energy at 0 K, while a measurement is made hot, and averages over many sites.", "clean_boundary": {"method": "r²SCAN", "crystal": "fcc", "sigma": 9, "disorientation_deg": 38.94, "energy_J_m2": 1.63, "excess_volume_A": 0.31, "work_of_separation_J_m2": 4.76, "roomiest_hole_radius_A": 2.07, "roomiest_hole_radius_in_the_bulk_A": 1.92, "repeat_in_coincidence_cells": 1, "found_by": "A search of 18,417 trials on interatomic potentials, ranked by the learned PET-MAD, varied the grains' slide, the boundary's number of atoms and its repeat, at the crystal's composition. r²SCAN relaxed the lowest candidates, and this is the lowest of those that ended soundly, or the simplest that ties with it. Another form lies within 3% of its energy."}, "in_the_perfect_crystal": [{"form": "in place of Ir", "r²SCAN": {"site_without_the_guest": {"neighbours": "12 Ir at a mean 2.72 Å", "Voronoi_volume_A3": 14.2}, "guest_to_neighbours_A": {"Ir": [2.72, 2.72, 2.72, 2.72, 2.72, 2.72, 2.72, 2.72, 2.72, 2.72, 2.72, 2.72]}, "guest_Voronoi_volume_A3": 14.2, "largest_move_of_the_host_A": 0.03, "guest_Bader_charge_e": 1.77}}], "at_the_boundary": [{"form": "in place of Ir, 0.9 Å from the plane", "such_places_per_nm2": 3.19, "r²SCAN": {"site_without_the_guest": {"neighbours": "10 Ir at a mean 2.71 Å", "Voronoi_volume_A3": 15.4}, "guest_to_neighbours_A": {"Ir": [2.67, 2.67, 2.71, 2.71, 2.75, 2.75, 2.76, 2.76, 2.86, 2.86, 3.03, 3.04]}, "guest_Voronoi_volume_A3": 15.4, "largest_move_of_the_host_A": 0.15, "guest_Bader_charge_e": 1.78, "segregation_energy_eV": -0.58}}, {"form": "in place of Ir, 2.2 Å from the plane (the roomiest site)", "such_places_per_nm2": 3.19, "r²SCAN": {"site_without_the_guest": {"neighbours": "11 Ir at a mean 2.76 Å", "Voronoi_volume_A3": 15.8}, "guest_to_neighbours_A": {"Ir": [2.68, 2.71, 2.71, 2.75, 2.75, 2.82, 2.85, 2.85, 2.86, 2.92, 2.92, 3.28, 3.28]}, "guest_Voronoi_volume_A3": 16.1, "largest_move_of_the_host_A": 0.16, "guest_Bader_charge_e": 1.8, "segregation_energy_eV": -0.55}}, {"form": "in place of Ir, 0.8 Å from the plane", "such_places_per_nm2": 3.19, "r²SCAN": {"site_without_the_guest": {"neighbours": "11 Ir at a mean 2.76 Å", "Voronoi_volume_A3": 15.6}, "guest_to_neighbours_A": {"Ir": [2.67, 2.7, 2.7, 2.72, 2.72, 2.73, 2.73, 2.84, 2.84, 2.87, 3.0]}, "guest_Voronoi_volume_A3": 15.9, "largest_move_of_the_host_A": 0.06, "guest_Bader_charge_e": 1.78, "segregation_energy_eV": -0.34}}, {"form": "in place of Ir, 0.6 Å from the plane", "such_places_per_nm2": 3.19, "r²SCAN": {"site_without_the_guest": {"neighbours": "13 Ir at a mean 2.85 Å", "Voronoi_volume_A3": 15.4}, "guest_to_neighbours_A": {"Ir": [2.72, 2.72, 2.73, 2.73, 2.74, 2.74, 2.78, 2.78, 2.8, 2.8, 2.99, 3.22, 3.22]}, "guest_Voronoi_volume_A3": 15.5, "largest_move_of_the_host_A": 0.06, "guest_Bader_charge_e": 1.77, "segregation_energy_eV": -0.32}}, {"form": "in place of Ir, 1.8 Å from the plane", "such_places_per_nm2": 3.19, "r²SCAN": {"site_without_the_guest": {"neighbours": "12 Ir at a mean 2.79 Å", "Voronoi_volume_A3": 15.4}, "guest_to_neighbours_A": {"Ir": [2.73, 2.73, 2.74, 2.75, 2.75, 2.76, 2.76, 2.83, 2.83, 2.85, 2.85, 2.89]}, "guest_Voronoi_volume_A3": 15.3, "largest_move_of_the_host_A": 0.11, "guest_Bader_charge_e": 1.75, "segregation_energy_eV": -0.21}}, {"form": "in place of Ir, 2.9 Å from the plane", "such_places_per_nm2": 3.19, "r²SCAN": {"site_without_the_guest": {"neighbours": "12 Ir at a mean 2.75 Å", "Voronoi_volume_A3": 14.7}, "guest_to_neighbours_A": {"Ir": [2.71, 2.71, 2.72, 2.72, 2.73, 2.73, 2.81, 2.81, 2.83, 2.83, 2.84, 2.85]}, "guest_Voronoi_volume_A3": 15.1, "largest_move_of_the_host_A": 0.27, "guest_Bader_charge_e": 1.78, "segregation_energy_eV": -0.14}}, {"form": "in place of Ir, 3.7 Å from the plane (the tightest site)", "such_places_per_nm2": 3.19, "r²SCAN": {"site_without_the_guest": {"neighbours": "12 Ir at a mean 2.71 Å", "Voronoi_volume_A3": 14.1}, "guest_to_neighbours_A": {"Ir": [2.64, 2.64, 2.64, 2.7, 2.71, 2.71, 2.74, 2.74, 2.79, 2.79, 2.79, 2.79]}, "guest_Voronoi_volume_A3": 14.3, "largest_move_of_the_host_A": 0.1, "guest_Bader_charge_e": 1.75, "segregation_energy_eV": 0.27}}], "lowest_form": {"segregation_energy_eV": {"r²SCAN": -0.58, "PBEsol": -0.67, "RPBE": -0.56}, "agreement": "The methods agree on the sign. In r²SCAN, PBEsol and RPBE the boundary binds the guest. They span 0.11 eV, or 16% of the largest."}, "cohesion": {"method": "The cell is parted at the weakest cut that was found for the clean boundary (others may be as weak) by 13 Å of vacuum, with a dipole correction, and relaxed. The change in the work of separation is the guest's energy on the faces less that in its lowest form at the boundary (Rice and Wang's measure), so a positive one strengthens it and a negative one embrittles it. This is ideal brittle parting, with no plasticity, and it matters only as far as the guest gathers there. r²SCAN relaxed 3 of the potential's forms on the faces.", "lab_check": "This sort passed its lab check, of the sign of a guest's effect on cohesion in metals. Most of those measurements are loose, and the size of the change is unchecked.", "doubts": ["Some of these results are doubtful; see the notes after them."], "with_the_guest_in_its_lowest_form_on_or_just_under_either_face": {"form": "in place of Ir, 2.1 Å beneath the outermost plane of a face", "r²SCAN": {"site_without_the_guest": {"neighbours": "11 Ir at a mean 2.66 Å", "Voronoi_volume_A3": 13.9}, "guest_to_neighbours_A": {"Ir": [2.56, 2.56, 2.59, 2.67, 2.68, 2.72, 2.72, 2.73, 2.73, 2.73, 2.73]}, "guest_Voronoi_volume_A3": 14.2, "largest_move_of_the_host_A": 0.07, "guest_Bader_charge_e": 1.83, "change_in_work_function_eV": -0.07, "segregation_energy_eV": -0.5}, "change_in_work_of_separation_eV_per_guest": {"r²SCAN": 0.08, "PBEsol": 0.22, "RPBE": 0.1}, "at_this_coverage": {"r²SCAN": {"J_m2": 0.01, "percent_of_the_clean_work": 0.2}}, "agreement": "The methods agree on the sign. In r²SCAN, PBEsol and RPBE it raises the work of separation of the boundary. They span 0.14 eV, or 64% of the largest."}, "with_the_guest_left_where_that_cut_finds_it": {"form": "in place of Ir, 1.0 Å beneath the outermost plane of a face, though open to the vacuum", "r²SCAN": {"site_without_the_guest": {"neighbours": "9 Ir at a mean 2.72 Å"}, "guest_to_neighbours_A": {"Ir": [2.65, 2.68, 2.68, 2.75, 2.75, 2.75, 2.75, 2.8, 2.81]}, "largest_move_of_the_host_A": 0.07, "guest_Bader_charge_e": 1.66, "change_in_work_function_eV": -0.07, "segregation_energy_eV": 0.11}, "change_in_work_of_separation_eV_per_guest": {"r²SCAN": 0.69, "PBEsol": 0.7, "RPBE": 0.71}, "at_this_coverage": {"r²SCAN": {"J_m2": 0.09, "percent_of_the_clean_work": 1.9}}, "agreement": "The methods agree on the sign. In r²SCAN, PBEsol and RPBE it raises the work of this parting, which isn't the easiest. They span 0.02 eV, or 3% of the largest."}, "notes_on_the_results": {"doubts": ["The parted cell's thin grains or its second boundary changed as it relaxed. "]}}, "structure": {"about": "The lowest form at the boundary, relaxed in r²SCAN, in Å, from the guest outwards. The boundary is normal to z.", "cell": [[10.875, 0.0, 0.0], [5.438, 11.535, 0.0], [0.0, 0.0, 23.283]], "atoms": "Ta 0.00 0.00 0.00; Ir 0.00 -0.42 2.64; Ir 0.00 -2.43 -1.11; Ir 1.38 1.77 1.52; Ir -1.38 1.77 1.52; Ir 2.75 0.16 -0.11; Ir -2.75 0.16 -0.11; Ir 1.35 -0.46 -2.36; Ir -1.36 -0.46 -2.36; Ir 1.34 2.10 -1.41; Ir -1.34 2.10 -1.41; Ir 1.35 -2.41 1.25; Ir -1.36 -2.41 1.25; Ir 2.72 -0.44 2.59; Ir -2.72 -0.44 2.59; Ir 2.72 -2.40 -1.10; Ir -2.72 -2.40 -1.10; Ir 0.00 1.45 -3.72; Ir 0.00 4.05 1.26; Ir 1.36 1.34 4.16; Ir -1.36 1.33 4.16; Ir 0.00 -4.64 0.30; Ir 4.08 1.80 1.51; Ir -4.08 1.80 1.51; Ir 1.35 -3.00 -3.41; Ir -1.36 -3.00 -3.41; Ir 4.07 -0.47 -2.38; Ir -4.08 -0.47 -2.38; Ir 0.00 -3.15 3.60; Ir -4.07 2.10 -1.43; Ir 0.00 -1.07 -4.68; Ir 4.07 2.10 -1.43; Ir 2.71 1.46 -3.73; Ir -2.72 1.46 -3.73; Ir 0.00 3.96 -2.96; Ir 4.08 -2.49 1.29; Ir -4.08 -2.49 1.29; Ir 1.36 4.76 -0.86; Ir -1.36 4.76 -0.85; Ir 2.71 4.11 1.27; Ir -2.72 4.11 1.27; Ir 1.36 -1.24 4.95; Ir -1.37 -1.24 4.95; Ir 2.71 -4.63 0.31; Ir -2.72 -4.63 0.31; Ir 1.35 3.88 3.48; Ir -1.36 3.88 3.48; Ir 5.44 0.15 -0.10; Ir 0.00 -4.98 -2.27; Ir 2.71 -3.14 3.61; Ir -2.71 -3.14 3.61; Ir 2.73 -1.08 -4.70; Ir -2.73 -1.08 -4.70; Ir 2.73 4.00 -2.99; Ir -2.73 4.00 -2.99; Ir 1.36 -5.21 2.45; Ir -1.36 -5.21 2.45; Ir 4.08 1.33 4.15; Ir -4.08 1.33 4.15; Ir -5.44 -0.45 2.58; Ir -5.44 -2.40 -1.09; Ir 2.72 -4.93 -2.25; Ir -2.72 -4.93 -2.25; Ir -4.08 -3.00 -3.41; Ir 1.36 0.87 -5.99; Ir -1.36 0.87 -5.99; Ir 4.08 4.76 -0.86; Ir 1.36 3.39 -5.26; Ir -1.36 3.39 -5.26; Ir 0.00 0.67 6.39; Ir 0.00 3.19 5.65; Ir 4.08 -1.23 4.93; Ir -4.08 -1.23 4.93; Ir 4.07 3.87 3.48; Ir 5.44 1.46 -3.74; Ir 0.00 -3.68 -5.68; Ir 5.44 4.10 1.27; Ir 2.72 0.67 6.38; Ir -2.72 0.67 6.38; Ir 2.72 3.20 5.65; Ir -2.72 3.20 5.65; Ir -4.08 -5.20 2.45; Ir -5.44 -4.64 0.30; Ir 1.36 -3.80 5.94; Ir -1.36 -3.80 5.94; Ir -5.44 -3.15 3.61; Ir -5.44 -1.07 -4.69; Ir 1.36 -1.75 -6.93; Ir -1.36 -1.75 -6.93; Ir 1.36 -5.62 -4.43; Ir -1.37 -5.62 -4.43; Ir 4.08 0.87 -5.99; Ir -4.08 0.87 -5.99; Ir 2.72 -3.68 -5.70; Ir -2.72 -3.68 -5.70; Ir 5.44 3.97 -2.98; Ir 0.00 -5.73 4.71; Ir 0.00 -1.86 7.22; Ir 4.08 3.39 -5.27; Ir -5.44 -4.94 -2.25; Ir 2.72 -5.73 4.71; Ir -2.72 -5.73 4.71; Ir 2.72 -1.87 7.22; Ir -2.72 -1.87 7.22; Ir 0.00 2.74 -7.50; Ir -4.08 -3.81 5.94; Ir 0.00 0.19 -8.16; Ir -6.80 -3.00 -3.41; Ir 4.07 -1.74 -6.93; Ir -4.08 -1.74 -6.93; Ir -4.08 -5.62 -4.43; Ir 6.80 4.76 -0.86; Ir 5.44 0.67 6.38; Ir 1.36 2.60 7.90; Ir -1.36 2.60 7.90; Ir 2.71 2.74 -7.50; Ir -2.72 2.74 -7.50; Ir 5.44 3.20 5.65; Ir 0.00 5.29 -6.70; Ir 6.80 3.87 3.48; Ir 2.72 0.19 -8.16; Ir -2.72 0.19 -8.16; Ir -5.44 -3.68 -5.69; Ir 1.36 5.13 6.97; Ir -1.36 5.13 6.97; Ir 1.36 0.08 8.66; Ir -1.36 0.08 8.66; Ir -6.80 -5.20 2.45; Ir 2.72 5.29 -6.71; Ir -2.72 5.29 -6.71; Ir -5.44 -5.72 4.71; Ir 1.36 -4.32 -8.01; Ir -1.36 -4.32 -8.01; Ir -5.44 -1.86 7.21; Ir 6.79 3.39 -5.27; Ir 4.08 2.60 7.90; Ir -4.08 2.60 7.90; Ir 0.00 -4.48 8.24; Ir 0.00 -2.27 -9.18; Ir 4.08 5.13 6.97; Ir 4.08 0.08 8.66; Ir -4.08 0.08 8.66; Ir 5.43 2.74 -7.50; Ir 2.72 -4.48 8.24; Ir -2.72 -4.48 8.24; Ir -6.80 -3.81 5.95; Ir 5.44 0.19 -8.17; Ir 1.36 -2.55 9.39; Ir -1.36 -2.55 9.39; Ir 2.72 -2.27 -9.18; Ir -2.72 -2.27 -9.18; Ir -6.80 -5.62 -4.43; Ir -4.08 -4.33 -8.01; Ir 5.44 5.29 -6.71; Ir 1.36 4.52 -9.10; Ir -1.36 4.52 -9.10; Ir 0.00 4.52 9.27; Ir 0.00 2.25 -10.11; Ir 0.00 1.93 10.20; Ir 1.36 -0.05 -10.38; Ir -1.36 -0.05 -10.38; Ir 4.08 -2.55 9.39; Ir -4.08 -2.55 9.39; Ir 2.72 4.52 9.27; Ir -2.72 4.52 9.27; Ir 2.72 2.25 -10.11; Ir -2.72 2.25 -10.11; Ir 2.72 1.93 10.20; Ir -2.72 1.93 10.20; Ir 0.00 -0.70 10.78; Ir -5.44 -4.48 8.23; Ir -5.44 -2.27 -9.18; Ir 4.08 4.52 -9.10; Ir 6.79 5.13 6.97; Ir 2.72 -0.70 10.78; Ir -2.72 -0.70 10.78; Ir 4.08 -0.05 -10.38; Ir -4.08 -0.05 -10.38; Ir -6.80 -4.33 -8.01; Ir 0.00 -4.94 -10.32; Ir 5.43 4.52 9.27; Ir 5.44 2.25 -10.11; Ir 5.43 1.93 10.20; Ir 2.72 -4.94 -10.32; Ir -2.72 -4.94 -10.32; Ir 1.36 -2.82 -11.34; Ir -1.36 -2.82 -11.34; Ir 1.36 -5.10 10.59; Ir -1.36 -5.10 10.59; Ir -5.44 -0.70 10.78; Ir 1.36 3.85 11.52; Ir -1.36 3.85 11.52; Ir 6.79 4.52 -9.10; Ir 4.08 -2.82 -11.34; Ir -4.08 -2.82 -11.34; Ir -4.08 -5.10 10.59; Ir -5.44 -4.94 -10.32; Ir 4.08 3.85 11.52; Ir -6.80 -5.10 10.59; Ir 6.79 3.85 11.52"}, "run_times": ["relaxations with the learned potential PET-MAD, which propose the guest's sites, 3 runs (108 to 200 atoms): 172 to 282 s each on 16 vCPUs (AMD EPYC, Intel Xeon).", "r²SCAN relaxation, 4 runs (108 to 109 atoms): 135 to 554 s each on 8 vCPUs (AMD EPYC).", "r²SCAN single point, with a search for lower electronic states, in the DFT code (108 atoms): 302 s on 16 vCPUs (AMD EPYC).", "r²SCAN single point, with a search for lower electronic states, in the DFT code, 3 runs (108 to 200 atoms): 43 to 125 s each on one H200.", "PBEsol stresses of the perfect crystal, for its lattice, in the DFT code (1 atoms): 5 s on 16 vCPUs (AMD EPYC).", "PBEsol single point, with a search for lower electronic states, in the DFT code, 2 runs (108 atoms): 139 to 247 s each on 8 vCPUs (AMD EPYC).", "RPBE stresses of the perfect crystal, for its lattice, in the DFT code (1 atoms): 5 s on 16 vCPUs (AMD EPYC).", "RPBE single point, with a search for lower electronic states, in the DFT code, 2 runs (108 atoms): 145 to 292 s each on 8 vCPUs (AMD EPYC).", "r²SCAN relaxation, 2 runs (200 atoms): 14 to 30 s each on one H200.", "r²SCAN relaxation, 8 runs (200 atoms): 542 to 1,467 s each on 16 vCPUs (AMD EPYC, Intel Xeon).", "r²SCAN single point, with a search for lower electronic states, in the DFT code, 7 runs (200 atoms): 954 to 3,711 s each on 32 vCPUs (AMD EPYC, Intel Xeon).", "PBEsol single point, with a search for lower electronic states, in the DFT code (200 atoms): 871 s on 16 vCPUs (Intel Xeon).", "PBEsol single point, with a search for lower electronic states, in the DFT code, 2 runs (200 atoms): 32 to 39 s each on one H200.", "RPBE single point, with a search for lower electronic states, in the DFT code (200 atoms): 1,150 s on 16 vCPUs (AMD EPYC 9755).", "RPBE single point, with a search for lower electronic states, in the DFT code, 2 runs (200 atoms): 35 to 47 s each on one H200.", "r²SCAN relaxation, 4 runs (200 atoms): 27 to 37 s each on one H100.", "r²SCAN single point, with a search for lower electronic states, in the DFT code, 2 runs (200 atoms): 158 to 159 s each on one H100.", "PBEsol single point, with a search for lower electronic states, in the DFT code, 2 runs (200 atoms): 42 to 43 s each on one H100.", "RPBE single point, with a search for lower electronic states, in the DFT code, 2 runs (200 atoms): 48 s each on one H100."]}